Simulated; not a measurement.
{"material": "Pnma Bi₂S₃(100) on Pnma GdGaO₃(001)", "family": "junctions of semiconductors and insulators", "design": {"substrate": "GdGaO3", "film": "Bi2S3", "fit": 1}, "method": "One abrupt interface between two stoichiometric slabs in vacuum, at 0 K, with the film strained to the substrate. Indices are on the axes of each space group's standard setting. Each crystal was relaxed beforehand in r²SCAN+rVV10 in VASP. The learned potential PET-MAD ranked its faces and endings, and with D3 chose the arrangement, and but for magnetic metals and some other magnets set the film's thinning and inner displacements and each slab's far face, which DFT holds as they are. r²SCAN+rVV10 in our DFT code (PAW, 480 eV, dipole correction) relaxed up to 6 Å on each side of the interface, and the same atoms of each slab alone, for up to three pairs of endings. The values are those of the pair with the highest work of separation less the cost of its two cuts, which is the potential's less what the bare slabs gain in DFT. Band edges are those of the unstrained bulk crystals in HSE06, plus any spin–orbit shift, lined up by the atoms' potentials in each slab's middle, and followed to the interface along any field there. The spin–orbit shifts of Bi₂S₃ are HSE06's own, on that build. They're how far the whole zone's edges move, against the mean potential, when the coupling is turned on. The spin–orbit shifts of GdGaO₃ are from r²SCAN in VASP.", "check_against_measurements": {"summary": "The valence offsets were compared with published measurements on 103 pairs, whatever face was measured, and the conduction offsets on 40, many of them derived from measured gaps. They were 0.91 and 0.93 eV off (root mean square). Half of the valence offsets were within 0.38 eV, but 19 missed by over 1 eV, and the worst by 3.9 eV. Sorted afterwards, those with a face that is said to be made neutral by a partly filled plane, or with a warning of a field, did no better than predicting no change, and those with a gap of over 6 eV were about 1.2 eV off. The work and the dipole are unchecked. About a fifth of the library was added after this comparison: most of its magnets, ordered alloys and semimetals, every crystal of over 24 atoms, and those with Pr, Nd or a noble gas.", "properties": {"valence offset": {"bar": "missed, with a mean error in a change of 0.92 eV, against a bar of 0.35 and 1.76 for predicting no change", "least_change_taken_as_resolved": "0.95 eV"}, "conduction offset": {"bar": "missed, with a mean error in a change of 0.70 eV, against a bar of 0.35 and 1.42 for predicting no change", "least_change_taken_as_resolved": "0.95 eV"}}}, "known_limit": "Where our DFT code holds a lanthanide's 4f shell in the core, it uses pslibrary's PAW files with an added f projector. That projector was set by agreement with VASP, so a repeat in VASP isn't wholly independent.", "warnings": ["The 4f electrons of Gd are held in the core, as for a trivalent atom, by pslibrary's PAW files with an added f projector that was set by agreement with VASP.", "Nothing tests how far the two crystals would react in time, or whether this interface could be grown. Other faces, endings or oxygen contents can give very different values."], "caution": "Some of these results are doubtful; see the notes after them.", "substrate": {"formula": "GdGaO3", "space_group": "Pnma", "lattice_lengths_A": [5.528, 7.578, 5.285], "face": "(001)", "cells_in_the_ending": 1, "outer_planes_before_relaxing": "O₂, O at 0.5 Å, Gd₂Ga₂ at 1.0 Å, O at 1.6 Å", "on_the_relaxed_bare_face": "each element's outermost atom lies at a depth of 0.0 Å for O, 0.8 Å for Gd and 0.9 Å for Ga", "hse06_gap_eV": 5.82, "r2scan_rvv10_gap_without_spin_orbit_coupling_eV": 4.77, "spin_orbit_coupling_included": true, "bare_ionisation_energy_eV": 7.56, "bare_electron_affinity_eV": 1.74}, "film": {"formula": "Bi2S3", "space_group": "Pnma", "lattice_lengths_A": [11.379, 3.986, 11.102], "face": "(100)", "cells_in_the_ending": 1, "outer_planes_before_relaxing": "S, Bi at 0.6 Å, S at 1.0 Å, S at 1.9 Å", "on_the_relaxed_bare_face": "each element's outermost atom lies at a depth of 0.0 Å for S and 0.8 Å for Bi", "note": "The lattice lengths are the unstrained crystal's, and the bare levels the strained film's.", "hse06_gap_eV": 1.47, "r2scan_rvv10_gap_without_spin_orbit_coupling_eV": 1.64, "spin_orbit_coupling_included": true, "bare_ionisation_energy_eV": 6.12, "bare_electron_affinity_eV": 4.65}, "fit": "2 cells of Bi₂S₃(100) on 2 of GdGaO₃(001), with [010] along [010], in 83.8 Å² and 220 atoms; the film is strained by −0.4% and −4.9% in the plane and +2.6% along its normal", "values": {"valence_offset_eV": 1.37, "conduction_offset_eV": -2.98, "work_of_separation_J_per_m2": 0.82, "shortest_distance_across_A": 2.44, "interface_dipole_eV": -0.07, "alignment": "straddling (type I), with the lower conduction edge in Bi₂S₃ and the higher valence edge in Bi₂S₃"}, "standard_errors": {}, "definitions": {"valence_offset_eV": "The film's valence edge less the substrate's.", "conduction_offset_eV": "The film's conduction edge less the substrate's.", "work_of_separation_J_per_m2": "The energy to part the interface into two relaxed slabs, with the film still strained.", "shortest_distance_across_A": "The shortest distance between an atom of the substrate and one of the film.", "interface_dipole_eV": "How far joining raises the film's levels against the substrate's, from where a common vacuum level puts them."}, "search": ["the learned potential PET-MAD, with D3's dispersion, relaxed 32 placings, and has a work of separation of 0.84 J/m² for this one", "GdGaO₃ ends, before relaxing and in one cell of its face, in O₂, O at 0.5 Å, Gd₂Ga₂ at 1.0 Å, O at 1.6 Å", "Bi₂S₃ ends, before relaxing and in one cell of its face, in S, Bi at 0.6 Å, S at 1.0 Å, S at 1.9 Å", "the potential has no spin, and was given Y in place of Gd"], "other_endings": [], "bonding": "shortest distance across 2.44 Å (Bi–O, the film's atom first); contacts within 1.17 times their covalent radii and 0.7 Å of both atoms' shortest: Bi–O 1.2 per nm² at 2.44 Å, S–Ga 2.4 per nm² at 2.65 Å, S–Gd 7.2 per nm² at 2.97–3.46 Å", "structure": {"cell_A": [[0.0, 7.578, 0.0], [-11.057, 0.0, 0.0], [0.0, 0.0, 56.0]], "symbols": "O O O Gd Ga Ga Gd O O O O O O Gd Ga Ga Gd O O O O O O Gd Ga Ga Gd O O O O O O Gd Ga Ga Gd O O O O O O Gd Ga Ga Gd O O O O O O Gd Ga Ga Gd O O O O O O Gd Ga Ga Gd O O O O O O Gd Ga Ga Gd O O O O O O Gd Ga Ga Gd O O O O O O Gd Ga Ga Gd O O O O O O Gd Ga Ga Gd O O O O O O Gd Ga Ga Gd O O O O O O Gd Ga Ga Gd O O O O O O Gd Ga Ga Gd O O O S Bi S S Bi Bi S S Bi S S Bi S S Bi Bi S S Bi S S Bi S S Bi Bi S S Bi S S Bi S S Bi Bi S S Bi S S Bi S S Bi Bi S S Bi S S Bi S S Bi Bi S S Bi S S Bi S S Bi Bi S S Bi S S Bi S S Bi Bi S S Bi S", "substrate_atoms": 140, "positions_from_the_learned_potential_A": [[-3.7, 3.61, 7.18], [-3.7, 0.18, 7.18], [-5.41, 5.68, 7.6], [-2.6, 1.9, 7.95], [-5.36, 7.55, 8.09], [-5.36, 3.82, 8.08], [-3.1, 5.69, 7.99], [-0.31, 1.9, 8.27], [-1.63, 4.18, 9.03], [-1.62, 7.19, 9.03], [-4.45, 4.14, 9.74], [-4.45, 7.22, 9.74], [-2.99, 1.89, 10.1], [-0.37, 5.68, 10.52], [-2.75, 7.57, 10.64], [-2.75, 3.8, 10.64], [-5.18, 1.89, 10.75], [-2.55, 5.68, 11.2], [-1.12, 3.35, 11.7], [-1.12, 0.44, 11.7], [-3.87, 3.4, 12.23], [-3.87, 0.39, 12.23], [-5.36, 5.68, 12.75], [-2.42, 1.89, 13.19], [-5.53, 0.0, 13.28], [-5.53, 3.79, 13.28], [-3.11, 5.68, 13.37], [-0.17, 1.89, 13.81], [-1.66, 4.18, 14.33], [-1.66, 7.19, 14.33], [-4.42, 4.18, 14.88], [-4.42, 7.19, 14.88], [-2.93, 1.89, 15.4], [-0.35, 5.68, 15.83], [-2.76, 0.0, 15.92], [-2.76, 3.79, 15.92], [-5.18, 1.89, 16.01], [-2.6, 5.68, 16.45], [-1.11, 3.4, 16.97], [-1.11, 0.39, 16.97], [-3.87, 3.4, 17.52], [-3.87, 0.39, 17.52], [-5.36, 5.68, 18.04], [-2.42, 1.89, 18.48], [-5.53, 0.0, 18.57], [-5.53, 3.79, 18.57], [-3.11, 5.68, 18.65], [-0.17, 1.89, 19.09], [-1.66, 4.19, 19.58], [-1.66, 7.18, 19.58], [-4.38, 4.23, 20.13], [-4.38, 7.14, 20.13], [-2.99, 1.89, 20.69], [-0.3, 5.68, 21.09], [-2.77, 7.57, 21.14], [-2.77, 3.8, 21.14], [-5.2, 1.9, 21.29], [-2.51, 5.68, 21.68], [-1.11, 3.38, 22.16], [-1.11, 0.41, 22.16], [-3.85, 3.46, 22.83], [-3.85, 0.33, 22.84], [-5.21, 5.68, 23.5], [-2.42, 1.9, 23.59], [-5.72, 0.02, 23.63], [-5.72, 3.77, 23.63], [-3.0, 5.68, 23.76], [-0.27, 1.89, 24.29], [-1.77, 4.08, 24.77], [-1.77, 7.28, 24.78], [-9.22, 3.61, 7.18], [-9.23, 0.18, 7.18], [-10.94, 5.68, 7.6], [-8.13, 1.9, 7.95], [-10.89, 7.55, 8.09], [-10.89, 3.82, 8.08], [-8.63, 5.69, 7.99], [-5.84, 1.9, 8.27], [-7.15, 4.18, 9.03], [-7.15, 7.19, 9.03], [-9.98, 4.14, 9.74], [-9.98, 7.22, 9.74], [-8.52, 1.89, 10.1], [-5.9, 5.68, 10.52], [-8.28, 7.57, 10.64], [-8.28, 3.8, 10.64], [-10.71, 1.89, 10.75], [-8.08, 5.68, 11.2], [-6.65, 3.35, 11.7], [-6.65, 0.44, 11.7], [-9.4, 3.4, 12.23], [-9.4, 0.39, 12.23], [-10.89, 5.68, 12.75], [-7.94, 1.89, 13.19], [0.0, 0.0, 13.28], [0.0, 3.79, 13.28], [-8.64, 5.68, 13.37], [-5.69, 1.89, 13.81], [-7.19, 4.18, 14.33], [-7.19, 7.19, 14.33], [-9.95, 4.18, 14.88], [-9.95, 7.19, 14.88], [-8.46, 1.89, 15.4], [-5.88, 5.68, 15.83], [-8.29, 0.0, 15.92], [-8.29, 3.79, 15.92], [-10.71, 1.89, 16.01], [-8.13, 5.68, 16.45], [-6.63, 3.4, 16.97], [-6.63, 0.39, 16.97], [-9.4, 3.4, 17.52], [-9.4, 0.39, 17.52], [-10.89, 5.68, 18.04], [-7.94, 1.89, 18.48], [0.0, 0.0, 18.57], [0.0, 3.79, 18.57], [-8.64, 5.68, 18.65], [-5.69, 1.89, 19.09], [-7.23, 4.21, 19.55], [-7.23, 7.16, 19.55], [-9.96, 4.18, 20.19], [-9.96, 7.18, 20.19], [-8.46, 1.89, 20.66], [-5.94, 5.68, 21.01], [-8.3, 0.01, 21.27], [-8.3, 3.78, 21.27], [-10.64, 1.89, 21.31], [-8.14, 5.68, 21.83], [-6.49, 3.58, 21.92], [-6.49, 0.21, 21.92], [-9.42, 3.33, 22.87], [-9.42, 0.46, 22.87], [-10.81, 5.68, 23.38], [-8.12, 1.89, 24.38], [-0.09, 7.57, 23.79], [-0.09, 3.8, 23.79], [-8.5, 5.69, 24.06], [-5.78, 1.89, 24.0], [-7.29, 3.99, 24.59], [-7.28, 7.38, 24.59], [-4.5, 1.89, 48.82], [-6.16, 3.78, 47.99], [-1.48, 3.78, 47.88], [-8.1, 1.88, 46.69], [-2.77, 1.89, 46.64], [-10.18, 3.78, 45.91], [-5.14, 3.78, 45.65], [-0.58, 1.88, 44.71], [-6.91, 1.89, 44.32], [-8.77, 3.78, 43.64], [-3.29, 1.88, 42.85], [-1.47, 3.78, 42.22], [-6.1, 3.79, 41.81], [-10.74, 1.89, 40.87], [-4.72, 1.89, 40.55], [-8.57, 3.78, 40.13], [-2.56, 3.79, 39.82], [-7.2, 1.89, 38.87], [-0.78, 1.91, 38.46], [-10.01, 3.8, 37.83], [-4.48, 1.9, 37.01], [-6.31, 3.8, 36.38], [-1.67, 3.79, 35.97], [-8.09, 1.89, 35.03], [-3.05, 1.89, 34.71], [-10.25, 3.79, 34.29], [-5.21, 3.79, 33.98], [-0.57, 1.89, 33.03], [-7.0, 1.88, 32.62], [-8.82, 3.78, 31.99], [-3.19, 1.9, 31.14], [-1.27, 3.81, 30.49], [-6.06, 3.77, 30.16], [-10.67, 1.9, 29.17], [-4.56, 1.9, 28.95], [-8.31, 3.82, 28.51], [-2.54, 3.79, 28.11], [-7.17, 1.9, 27.14], [-0.65, 1.9, 26.69], [-9.98, 3.87, 26.13], [-4.5, 5.68, 48.82], [-6.16, 7.57, 47.99], [-1.48, 7.57, 47.88], [-8.1, 5.67, 46.69], [-2.77, 5.68, 46.64], [-10.18, 7.57, 45.91], [-5.14, 7.57, 45.65], [-0.58, 5.67, 44.71], [-6.91, 5.68, 44.32], [-8.77, 7.57, 43.64], [-3.29, 5.67, 42.85], [-1.47, 7.56, 42.22], [-6.1, 7.57, 41.81], [-10.74, 5.68, 40.87], [-4.72, 5.68, 40.55], [-8.57, 7.57, 40.13], [-2.56, 7.57, 39.82], [-7.2, 5.68, 38.87], [-0.78, 5.69, 38.46], [-10.01, 0.01, 37.83], [-4.48, 5.69, 37.01], [-6.31, 0.01, 36.38], [-1.67, 0.0, 35.97], [-8.09, 5.68, 35.03], [-3.05, 5.68, 34.71], [-10.25, 0.0, 34.29], [-5.21, 7.58, 33.98], [-0.57, 5.68, 33.03], [-7.0, 5.67, 32.62], [-8.82, 7.57, 31.99], [-3.19, 5.68, 31.16], [-1.27, 7.57, 30.48], [-6.06, 0.02, 30.16], [-10.73, 5.68, 29.14], [-4.59, 5.69, 28.95], [-8.31, 7.56, 28.51], [-2.54, 7.58, 28.11], [-7.12, 5.69, 27.16], [-0.94, 5.69, 26.68], [-9.98, 7.5, 26.13]], "relaxed_positions_A": [[-3.7, 3.61, 7.18], [-3.7, 0.18, 7.18], [-5.41, 5.68, 7.6], [-2.6, 1.9, 7.95], [-5.36, 7.55, 8.09], [-5.36, 3.82, 8.08], [-3.1, 5.69, 7.99], [-0.31, 1.9, 8.27], [-1.63, 4.18, 9.03], [-1.62, 7.19, 9.03], [-4.45, 4.14, 9.74], [-4.45, 7.22, 9.74], [-2.99, 1.89, 10.1], [-0.37, 5.68, 10.52], [-2.75, 7.57, 10.64], [-2.75, 3.8, 10.64], [-5.18, 1.89, 10.75], [-2.55, 5.68, 11.2], [-1.12, 3.35, 11.7], [-1.12, 0.44, 11.7], [-3.87, 3.4, 12.23], [-3.87, 0.39, 12.23], [-5.36, 5.68, 12.75], [-2.42, 1.89, 13.19], [-5.53, 0.0, 13.28], [-5.53, 3.79, 13.28], [-3.11, 5.68, 13.37], [-0.17, 1.89, 13.81], [-1.66, 4.18, 14.33], [-1.66, 7.19, 14.33], [-4.42, 4.18, 14.88], [-4.42, 7.19, 14.88], [-2.93, 1.89, 15.4], [-0.35, 5.68, 15.83], [-2.76, 0.0, 15.92], [-2.76, 3.79, 15.92], [-5.18, 1.89, 16.01], [-2.6, 5.68, 16.45], [-1.11, 3.4, 16.97], [-1.11, 0.39, 16.97], [-3.87, 3.4, 17.52], [-3.87, 0.39, 17.52], [-5.36, 5.68, 18.04], [-2.42, 1.89, 18.48], [-5.53, 0.0, 18.57], [-5.53, 3.79, 18.57], [-3.11, 5.68, 18.65], [-0.17, 1.89, 19.09], [-1.64, 4.17, 19.6], [-1.64, 7.19, 19.6], [-4.38, 4.2, 20.13], [-4.38, 7.17, 20.13], [-2.96, 1.89, 20.74], [-0.29, 5.68, 21.12], [-2.77, 7.57, 21.16], [-2.77, 3.79, 21.16], [-5.22, 1.89, 21.31], [-2.54, 5.68, 21.66], [-1.14, 3.41, 22.22], [-1.14, 0.38, 22.22], [-3.87, 3.48, 22.85], [-3.87, 0.31, 22.85], [-5.23, 5.68, 23.54], [-2.45, 1.89, 23.66], [-5.72, 0.02, 23.69], [-5.72, 3.77, 23.69], [-2.99, 5.68, 23.78], [-0.24, 1.89, 24.31], [-1.77, 4.06, 24.86], [-1.77, 7.31, 24.86], [-9.22, 3.61, 7.18], [-9.23, 0.18, 7.18], [-10.94, 5.68, 7.6], [-8.13, 1.9, 7.95], [-10.89, 7.55, 8.09], [-10.89, 3.82, 8.08], [-8.63, 5.69, 7.99], [-5.84, 1.9, 8.27], [-7.15, 4.18, 9.03], [-7.15, 7.19, 9.03], [-9.98, 4.14, 9.74], [-9.98, 7.22, 9.74], [-8.52, 1.89, 10.1], [-5.9, 5.68, 10.52], [-8.28, 7.57, 10.64], [-8.28, 3.8, 10.64], [-10.71, 1.89, 10.75], [-8.08, 5.68, 11.2], [-6.65, 3.35, 11.7], [-6.65, 0.44, 11.7], [-9.4, 3.4, 12.23], [-9.4, 0.39, 12.23], [-10.89, 5.68, 12.75], [-7.94, 1.89, 13.19], [0.0, 0.0, 13.28], [0.0, 3.79, 13.28], [-8.64, 5.68, 13.37], [-5.69, 1.89, 13.81], [-7.19, 4.18, 14.33], [-7.19, 7.19, 14.33], [-9.95, 4.18, 14.88], [-9.95, 7.19, 14.88], [-8.46, 1.89, 15.4], [-5.88, 5.68, 15.83], [-8.29, 0.0, 15.92], [-8.29, 3.79, 15.92], [-10.71, 1.89, 16.01], [-8.13, 5.68, 16.45], [-6.63, 3.4, 16.97], [-6.63, 0.39, 16.97], [-9.4, 3.4, 17.52], [-9.4, 0.39, 17.52], [-10.89, 5.68, 18.04], [-7.94, 1.89, 18.48], [0.0, 0.0, 18.57], [0.0, 3.79, 18.57], [-8.64, 5.68, 18.65], [-5.69, 1.89, 19.09], [-7.21, 4.19, 19.57], [-7.21, 7.17, 19.57], [-9.95, 4.16, 20.19], [-9.95, 7.21, 20.19], [-8.44, 1.89, 20.71], [-5.93, 5.68, 21.05], [-8.3, 0.02, 21.28], [-8.3, 3.77, 21.28], [-10.66, 1.89, 21.32], [-8.18, 5.68, 21.82], [-6.52, 3.58, 22.0], [-6.52, 0.21, 22.0], [-9.44, 3.36, 22.89], [-9.44, 0.43, 22.89], [-10.86, 5.68, 23.45], [-8.15, 1.89, 24.41], [-0.1, 7.57, 23.82], [-0.1, 3.79, 23.82], [-8.51, 5.68, 24.08], [-5.74, 1.89, 24.08], [-7.27, 3.98, 24.65], [-7.27, 7.39, 24.65], [-4.53, 1.89, 48.92], [-6.18, 3.79, 48.08], [-1.5, 3.78, 47.98], [-8.12, 1.89, 46.78], [-2.79, 1.89, 46.73], [-10.2, 3.78, 46.0], [-5.16, 3.78, 45.75], [-0.6, 1.89, 44.8], [-6.94, 1.89, 44.41], [-8.79, 3.78, 43.74], [-3.31, 1.89, 42.95], [-1.49, 3.78, 42.31], [-6.12, 3.79, 41.91], [-10.76, 1.89, 40.96], [-4.74, 1.9, 40.65], [-8.6, 3.79, 40.23], [-2.58, 3.79, 39.91], [-7.22, 1.89, 38.96], [-0.8, 1.91, 38.56], [-10.03, 3.8, 37.93], [-4.5, 1.91, 37.11], [-6.33, 3.8, 36.48], [-1.69, 3.79, 36.07], [-8.11, 1.9, 35.12], [-3.08, 1.9, 34.8], [-10.27, 3.79, 34.39], [-5.24, 3.79, 34.07], [-0.59, 1.9, 33.12], [-7.02, 1.89, 32.72], [-8.84, 3.78, 32.08], [-3.19, 1.9, 31.25], [-1.26, 3.8, 30.55], [-6.09, 3.77, 30.28], [-10.69, 1.9, 29.22], [-4.57, 1.89, 29.08], [-8.3, 3.82, 28.54], [-2.56, 3.79, 28.19], [-7.13, 1.9, 27.2], [-0.65, 1.9, 26.71], [-9.96, 3.86, 26.19], [-4.53, 5.68, 48.92], [-6.18, 7.58, 48.08], [-1.5, 7.57, 47.98], [-8.12, 5.68, 46.78], [-2.79, 5.68, 46.73], [-10.2, 7.57, 46.0], [-5.16, 7.57, 45.75], [-0.6, 5.68, 44.8], [-6.94, 5.68, 44.41], [-8.79, 7.57, 43.74], [-3.31, 5.67, 42.95], [-1.49, 7.57, 42.31], [-6.12, 7.58, 41.91], [-10.76, 5.68, 40.96], [-4.74, 5.69, 40.65], [-8.6, 7.58, 40.23], [-2.58, 7.58, 39.91], [-7.22, 5.68, 38.96], [-0.8, 5.7, 38.56], [-10.03, 0.02, 37.93], [-4.5, 5.7, 37.11], [-6.33, 0.01, 36.48], [-1.69, 0.0, 36.07], [-8.11, 5.69, 35.12], [-3.08, 5.69, 34.8], [-10.27, 0.01, 34.39], [-5.24, 7.58, 34.07], [-0.59, 5.69, 33.12], [-7.02, 5.68, 32.72], [-8.84, 7.57, 32.08], [-3.18, 5.68, 31.28], [-1.26, 7.57, 30.55], [-6.09, 0.01, 30.28], [-10.75, 5.68, 29.21], [-4.59, 5.68, 29.09], [-8.3, 7.55, 28.54], [-2.56, 7.58, 28.19], [-7.07, 5.68, 27.23], [-0.94, 5.68, 26.73], [-9.96, 7.51, 26.19]], "largest_force_eV_per_A": 0.032}, "notes_on_the_results": {"warnings": ["The comparison with measurements had no search of the whole zone, and took every spin–orbit shift from r²SCAN, so it doesn't test how the edges of Bi₂S₃ are found here."]}, "run_times": ["structure search with the learned potential PET-MAD and D3 (220 atoms): 489 s on 16 vCPUs (AMD EPYC).", "r²SCAN+rVV10 potentials and edges of a bulk crystal in our DFT code (20 atoms): 6 s on 16 vCPUs (AMD EPYC).", "HSE06 band edges of a bulk crystal in our DFT code (20 atoms): 21 s on 60 vCPUs (AMD EPYC).", "r²SCAN+rVV10 potentials and edges of a bulk crystal in our DFT code (20 atoms): 10 s on 16 vCPUs (Intel Xeon).", "HSE06 band edges of a bulk crystal in our DFT code (20 atoms): 10 s on 60 vCPUs (AMD EPYC).", "r²SCAN+rVV10 relaxation of a slab in our DFT code, 3 runs (140 to 220 atoms): 255 to 6,687 s each on 16 vCPUs (AMD EPYC, Intel Xeon).", "r²SCAN+rVV10 single point of a slab in our DFT code, 2 runs (140 to 220 atoms): 165 to 2,245 s each on 16 vCPUs (AMD EPYC).", "r²SCAN+rVV10 relaxation of a slab in our DFT code (80 atoms): 48 s on 16 vCPUs (AMD EPYC).", "r²SCAN+rVV10 single point of a slab in our DFT code (80 atoms): 56 s on 16 vCPUs (Intel Xeon).", "HSE06 band edges of GdGaO₃, at listed points and over the zone, in our DFT code (20 atoms): 14 s on 16 vCPUs (Intel Xeon).", "HSE06 band edges of Bi₂S₃, at listed points and over the zone, in our DFT code (20 atoms): 26 s on 16 vCPUs (AMD EPYC).", "HSE06 band edges of Bi₂S₃ over the zone, without and with spin–orbit coupling, each started from r²SCAN, in our DFT code (20 atoms): 191 s on 16 vCPUs (Intel Xeon)."]}